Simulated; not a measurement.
{"film": "amorphous In–Ga–Zn oxide (In:Ga:Zn = 3:2:1)", "defect": "an oxygen vacancy", "series": "Oxygen vacancies in amorphous In–Ga–Zn oxide (In:Ga:Zn = 3:2:1), from site to site", "method": "Plane-wave PAW DFT in our DFT code, at the one k-point (¼, ¼, ¼) and at the film's own fixed lattice. r²SCAN found the structures, with the middle of a smooth cutoff at 330 eV in the searches and then at 540 eV. HSE06, DD-PBE0 and HISS are single points at those structures, at 510 eV. DD-PBE0 has 1/ε∞ = 0.267 of exact exchange, by the film's calculated ε∞, and HISS is a double range-separated hybrid. An even number of electrons was relaxed without spin, and then tested for a lower magnetic state in r²SCAN, but in the hybrids only at saddles with a narrow gap. \"HSE06, relaxed\" is no single point, but has each structure converged again in HSE06. At each charge DFT relaxed starting structures about the site, and for a full shell that stayed there a learned potential proposed more. The lowest form at the site was taken, which needn't be the lowest in the cell. Where hops were searched, it then settled, step by step, into any lower minimum that it reaches with its electrons kept, either over less than 0.2 eV or, if that minimum is no hop away, by a way no higher than its lowest hop. Values are for the settled form unless they say otherwise. A vacancy lies at that O site of the perfect film which is left over when all O are matched to those by the least movement, so it can move while trapped electrons stay on some of the same metals. An ionised one often settles at another site, and its main level then includes that move. Annealing, which wasn't done, would let an ionised one find lower sites and the glass close up further about it, and so raise its levels. A hop moves an O or H by over 1.5 Å to another site, or changes what an H is bonded to. It keeps any trapped electrons at every minimum and saddle on its way, and in r²SCAN has a barrier back of at least 0.15 eV. Its barrier is r²SCAN's highest saddle over the start, with no zero-point energy or correction for images. Where it has several, those within 0.1 eV of that one were tested too, and some lower ones, as where its prefactor is large. Its rate adds the waiting time over any of them that lengthens the wait by a quarter or more in some method. An untested one may still be the slowest. A rate is along that one way, and counts no time in any minimum but the start. A hop's end may fall further. A single hop may be undone, so these aren't the activation energies of diffusion. Climbing-image nudged elastic bands (NEBs) ran towards the likeliest neighbouring minima. A saddle was sought at each hump, and any that converged was relaxed down both sides, until saddles, or NEBs with no hump, joined the two ends, or a few rounds had run. The lowest hops found are given, with each sort of end in turn. Rates are from harmonic transition-state theory with quantum modes and no thermal expansion, times Skodje and Truhlar's tunnelling factor for a parabolic barrier. A prefactor is one saddle's rate divided by exp(−barrier/kT), so it includes the zero-point energy, which the barrier leaves out. Every method's rate has r²SCAN's prefactor, in which any other mode within 15 cm⁻¹ of zero counts as 15. The modes are the whole cell's, at the lower cutoff. Structures and charges are r²SCAN's. In, Ga and Zn count as bonded to O within 2.65, 2.35 and 2.5 Å, and to H within 2.45, 2.2 and 2.25. A bond to O is broken or made if it passes that by 0.15 Å on both sides. Coordinates are in Å from the O, the vacant site, the H or the middle of two H.", "film's_making": "The film is modelled by 8 cubic, periodic and stoichiometric cells of 174 atoms, with no surface and no hydrogen of their own. A learned potential cooled each from a melt, at 10 K/ps from 1,900 to 700 K, at no pressure. r²SCAN relaxed the cells to zero pressure, though a cube keeps a shear stress of about 1 GPa, and aged them: it put a vacancy (neutral, and +2) or a proton at each O, or a hydride beside each metal atom, relaxed, undid that and relaxed again, and kept any form that was over 0.04 eV lower with no O–O or metal–metal bond. A wider search can still find lower ones. A sputtered or ALD film isn't made so, and its structure may differ.", "known_errors": "At 34 sites r²SCAN's search was repeated with twice the effort and another seed. Of their 50 lowest barriers, 37 stayed within 0.05 eV. The rest moved by a median of 24%, and three several-fold, mostly as the defect began in another form. At the full cutoff and with opposite finite differences, 12 hops' r²SCAN prefactors moved by 0.08 of a decade (root mean square; 20%), but the harmonic approximation itself wasn't tested. Converged again in cells eight times as large, in r²SCAN at the lower cutoff, 61 barriers moved by 0.10 eV (root mean square; 12% of their mean), and most where the defect rearranges the film widely. Nine more had saddles whose filled level lay over r²SCAN's conduction edge or within 0.3 eV of it, and at least four of those ionised. Even with their electrons kept at the defect, the nine fell by 25% on average (17% in HSE06 at those structures), and two by over 75%. At the same structures, 31 r²SCAN barriers differed in VASP by 0.05 eV (root mean square; 6%). Against the RPA at the same structures, 36 barriers of defects with H were on average 12% lower in r²SCAN, and 7 to 8% in HSE06 and DD-PBE0, while HISS's scattered by 12%. For 24 of bare vacancies, the root mean square difference was 5% in HSE06 and DD-PBE0, 10% in r²SCAN and 14% in HISS. ", "lab_check": "We found no measured barrier or rate that is known to be this defect's, so these values are unchecked. Models of films' anneals and transistors' drift that were built on like calculations have missed their tests against measurements.", "cell": {"atoms": "In36 Ga24 Zn12 O102", "side_Å": 13.07, "film's_density_g/cm³": 6.15}, "site": "cell 1, site 157 (In2GaZn), an O that was chosen at random, apart from its cell's others", "charges": [{"charge": "+2", "start": {"vacant_O_site_in_the_perfect_film": {"its_metals_(and_how_many_O_each_has)": "Ga at 1.88 Å (4 O), Zn at 1.98 Å (4 O), In at 2.36 Å (5 O), In at 2.58 Å (5 O)", "Bader_charge_e": -1.29, "electron's_potential_energy_over_the_mean_at_O_eV": -0.31}}, "search": "12 relaxations at neighbouring places, 22 NEBs and 27 saddles", "hops": [{"hop": "the vacancy moves", "saddles_on_the_way": 2, "film's_change": {"furthest_move": "O by 2.23 Å", "move_over_0.5_Å": "9 O, 4 In, 2 Zn and 2 Ga", "bonds_broken": "6 In–O and 3 Zn–O", "bonds_made": "6 In–O, 1 Ga–O and 1 Zn–O"}, "saddle": {"its_unstable_mode_moves_most": "O", "moving_O's_metals": "Ga at 1.76 Å (4 O), Zn at 1.88 Å (4 O)", "atoms_within_3.5_Å_of_the_moving_O_xyz": "O 0.00 0.00 0.00; Ga -0.67 -0.28 1.60; Zn 0.89 1.31 -1.02; O -2.04 -1.46 1.03; O 1.59 -0.12 -2.23; In -0.37 -0.80 -2.77; O -0.05 -2.51 -1.54; O -1.62 1.43 2.10; In -2.64 1.50 0.20; O 0.11 3.03 -0.57; Zn 2.59 -1.36 -1.25; O -1.12 1.25 -2.75; O -0.41 -1.04 3.25; In -1.47 -3.17 -0.19", "imaginary_wavenumber_cm⁻¹": 128}, "end": {"metals_about_the_emptied_site": "InGaZn"}, "end_over_the_start_eV": {"r²SCAN": -0.29, "HSE06": -0.25, "DD-PBE0": -0.22, "HISS": -0.13, "HSE06, relaxed": -0.24}, "barrier_eV": {"r²SCAN": 0.55, "HSE06": 0.59, "DD-PBE0": 0.6, "HISS": 0.63, "HSE06, relaxed": 0.61}, "barrier's_range_across_methods": {"eV": 0.08, "percent_of_their_mean": 14}, "zero-point_change_eV": -0.02, "rates": {"100 °C": {"prefactor_THz": 7.6, "log10_of_the_rate_per_second": {"r²SCAN": 5.4, "HSE06": 4.9, "DD-PBE0": 4.7, "HISS": 4.3, "HSE06, relaxed": 4.6}, "range_in_decades": 1.1}, "250 °C": {"prefactor_THz": 7.4, "log10_of_the_rate_per_second": {"r²SCAN": 7.6, "HSE06": 7.2, "DD-PBE0": 7.0, "HISS": 6.8, "HSE06, relaxed": 7.0}, "range_in_decades": 0.8}, "400 °C": {"prefactor_THz": 7.3, "log10_of_the_rate_per_second": {"r²SCAN": 8.7, "HSE06": 8.4, "DD-PBE0": 8.3, "HISS": 8.1, "HSE06, relaxed": 8.3}, "range_in_decades": 0.6}}}, {"hop": "the vacancy moves", "saddles_on_the_way": 2, "film's_change": {"furthest_move": "O by 3.26 Å", "move_over_0.5_Å": "12 O, 2 Ga, 5 In and 1 Zn", "bonds_broken": "7 In–O, 3 Ga–O and 2 Zn–O", "bonds_made": "6 In–O, 2 Ga–O and 1 Zn–O"}, "saddle": {"its_unstable_mode_moves_most": "O", "moving_O's_metals": "In at 2.03 Å (5 O), In at 2.07 Å (5 O), In at 2.56 Å (6 O)", "atoms_within_3.5_Å_of_the_moving_O_xyz": "O 0.00 0.00 0.00; In 1.85 -0.77 0.34; In -1.06 0.35 -1.75; In -0.89 -2.29 0.74; Ga -0.09 2.64 0.12; O -1.73 2.04 -0.40; O 1.37 0.02 2.36; O -1.85 -1.66 -1.34; O 1.47 -1.41 -2.12; O 1.22 -2.61 1.16; O 0.44 1.24 -2.86; O 0.08 2.55 1.89; Ga -2.63 1.66 1.12; O -2.03 0.59 2.62", "imaginary_wavenumber_cm⁻¹": 192}, "end": {"metals_about_the_emptied_site": "In3"}, "end_over_the_start_eV": {"r²SCAN": -1.46, "HSE06": -1.53, "DD-PBE0": -1.52, "HISS": -1.6, "HSE06, relaxed": -1.53}, "barrier_eV": {"r²SCAN": 0.72, "HSE06": 0.84, "DD-PBE0": 0.87, "HISS": 0.97, "HSE06, relaxed": 0.86}, "barrier's_range_across_methods": {"eV": 0.25, "percent_of_their_mean": 30}, "zero-point_change_eV": -0.04, "rates": {"100 °C": {"prefactor_THz": 16.0, "log10_of_the_rate_per_second": {"r²SCAN": 3.5, "HSE06": 1.8, "DD-PBE0": 1.5, "HISS": 0.1, "HSE06, relaxed": 1.7}, "range_in_decades": 3.4}, "250 °C": {"prefactor_THz": 15.0, "log10_of_the_rate_per_second": {"r²SCAN": 6.3, "HSE06": 5.0, "DD-PBE0": 4.8, "HISS": 3.8, "HSE06, relaxed": 4.9}, "range_in_decades": 2.4}, "400 °C": {"prefactor_THz": 14.0, "log10_of_the_rate_per_second": {"r²SCAN": 7.8, "HSE06": 6.8, "DD-PBE0": 6.7, "HISS": 5.9, "HSE06, relaxed": 6.7}, "range_in_decades": 1.9}}}, {"hop": "the vacancy moves", "saddles_on_the_way": 3, "film's_change": {"furthest_move": "O by 2.68 Å", "move_over_0.5_Å": "14 O, 2 Ga, 5 In and 1 Zn", "bonds_broken": "6 In–O, 5 Ga–O and 1 Zn–O", "bonds_made": "5 In–O, 4 Ga–O and 2 Zn–O"}, "saddle": {"its_unstable_mode_moves_most": "O", "moving_O's_metals": "Zn at 1.88 Å (4 O), In at 2.03 Å (5 O), Zn at 2.29 Å (5 O)", "atoms_within_3.5_Å_of_the_moving_O_xyz": "O 0.00 0.00 0.00; Zn 0.02 -1.16 -1.49; In 1.26 0.11 1.59; Zn -1.41 1.40 -1.12; Ga 1.63 1.40 -1.10; O 1.88 -0.33 -1.99; O 0.27 2.62 -0.85; O -0.96 0.12 -2.60; O -3.01 0.73 -0.23; Ga -2.93 -0.45 1.08; O 2.85 1.62 0.27; O 1.04 1.97 2.43; O 0.36 -0.55 3.32", "imaginary_wavenumber_cm⁻¹": 128}, "end": {"metals_about_the_emptied_site": "InGa2"}, "end_over_the_start_eV": {"r²SCAN": -1.03, "HSE06": -0.96, "DD-PBE0": -0.93, "HISS": -0.88, "HSE06, relaxed": -0.95}, "barrier_eV": {"r²SCAN": 0.72, "HSE06": 0.77, "DD-PBE0": 0.79, "HISS": 0.82, "HSE06, relaxed": 0.79}, "barrier's_range_across_methods": {"eV": 0.1, "percent_of_their_mean": 13}, "zero-point_change_eV": -0.02, "other_saddles_that_slow_it": [{"over_r²SCAN's_highest_eV": {"r²SCAN": -0.03, "HSE06": -0.05, "DD-PBE0": -0.05, "HISS": -0.07}, "imaginary_wavenumber_cm⁻¹": 107, "zero-point_change_eV": -0.01, "prefactor_THz": {"100 °C": 7.0, "250 °C": 7.3, "400 °C": 7.4}}], "rates": {"100 °C": {"prefactor_THz": 6.6, "log10_of_the_rate_per_second": {"r²SCAN": 2.9, "HSE06": 2.3, "DD-PBE0": 2.1, "HISS": 1.7, "HSE06, relaxed": 2.1}, "range_in_decades": 1.2}, "250 °C": {"prefactor_THz": 6.5, "log10_of_the_rate_per_second": {"r²SCAN": 5.7, "HSE06": 5.3, "DD-PBE0": 5.1, "HISS": 4.8, "HSE06, relaxed": 5.1}, "range_in_decades": 0.9}, "400 °C": {"prefactor_THz": 6.4, "log10_of_the_rate_per_second": {"r²SCAN": 7.2, "HSE06": 6.9, "DD-PBE0": 6.8, "HISS": 6.6, "HSE06, relaxed": 6.8}, "range_in_decades": 0.7}}, "notes": ["Its rates count the other saddle given too, while the barrier and the prefactor beside them are those of r²SCAN's highest alone. A height over it is from single points at both saddles, as the search left them, with spin tested only at a narrow gap. Relaxed HSE06 takes HSE06's."]}]}, {"charge": "0", "start": {"vacant_O_site_in_the_perfect_film": {"its_metals_(and_how_many_O_each_has)": "Ga at 1.88 Å (4 O), Zn at 1.98 Å (4 O), In at 2.36 Å (5 O), In at 2.58 Å (5 O)", "Bader_charge_e": -1.29, "electron's_potential_energy_over_the_mean_at_O_eV": -0.31}, "trapped_electrons": {"of_the_highest_filled_level": "Ga with 3 O has 22% (and gains 0.71 e), Zn with 4 O has 19% (and gains 0.41 e)", "closest_of_those_metals": "Ga–Zn at 2.70 Å, against 3.25 in the perfect film"}}, "search": "13 relaxations at neighbouring places, 14 NEBs and 15 saddles", "ionising": "It can give electrons to the conduction band. In r²SCAN the lowest such way found has its top 0.66 eV over the start. That is only an upper bound, and has no rate, since the band lies well over its true edge at this k-point. That way is lower than any hop that was found at this charge, so in r²SCAN it would probably ionise first.", "hops": [{"hop": "the vacancy moves", "saddles_on_the_way": 1, "film's_change": {"furthest_move": "O by 2.07 Å", "move_over_0.5_Å": "2 O and 1 Ga", "bonds_broken": "1 In–O", "bonds_made": "1 In–O and 1 Zn–O"}, "saddle": {"its_unstable_mode_moves_most": "O", "moving_O's_metals": "Ga at 1.80 Å (3 O), Zn at 1.89 Å (4 O)", "atoms_within_3.5_Å_of_the_moving_O_xyz": "O 0.00 0.00 0.00; Ga -0.23 -1.48 0.99; Zn 0.56 1.08 -1.45; Zn 1.61 -1.68 -1.15; O -2.07 -1.82 0.45; O 1.20 -0.39 -2.60; O -0.23 2.80 -1.04; In -2.86 1.25 -0.18; O -0.74 -1.36 2.78; O 2.26 2.21 -0.91; O -2.22 1.66 1.84; O -0.38 -2.63 -2.04; O 3.37 -0.60 -0.47", "imaginary_wavenumber_cm⁻¹": 181}, "end": {"trapped_electrons": {"of_the_highest_filled_level": "In with 4 O has 16% (and gains 0.47 e), Ga with 3 O has 16% (and gains 0.48 e)", "closest_of_those_metals": "In–Ga at 2.87 Å, against 3.44 in the perfect film"}, "metals_about_the_emptied_site": "InGaZn"}, "end_over_the_start_eV": {"r²SCAN": 0.09, "HSE06": 0.21, "DD-PBE0": 0.25, "HISS": 0.42, "HSE06, relaxed": 0.18}, "barrier_eV": {"r²SCAN": 0.78, "HSE06": 0.86, "DD-PBE0": 0.89, "HISS": 1.04, "HSE06, relaxed": 0.84}, "barrier's_range_across_methods": {"eV": 0.26, "percent_of_their_mean": 29}, "zero-point_change_eV": -0.04, "rates": {"100 °C": {"prefactor_THz": 26.0, "log10_of_the_rate_per_second": {"r²SCAN": 2.9, "HSE06": 1.8, "DD-PBE0": 1.4, "HISS": -0.6, "HSE06, relaxed": 2.0}, "range_in_decades": 3.5}, "250 °C": {"prefactor_THz": 23.0, "log10_of_the_rate_per_second": {"r²SCAN": 5.9, "HSE06": 5.1, "DD-PBE0": 4.8, "HISS": 3.4, "HSE06, relaxed": 5.2}, "range_in_decades": 2.5}, "400 °C": {"prefactor_THz": 22.0, "log10_of_the_rate_per_second": {"r²SCAN": 7.5, "HSE06": 6.9, "DD-PBE0": 6.7, "HISS": 5.6, "HSE06, relaxed": 7.0}, "range_in_decades": 1.9}}, "notes": ["At the end, in r²SCAN, the highest filled level lies over the conduction edge or within 0.3 eV of it, so in a larger cell the band may take its electrons."]}]}], "note_on_the_runs": "A run of rough relaxations has up to four, with the time of all and the steps of the longest.", "run_times": ["rough r²SCAN relaxations of a search, in our DFT code, 7 runs (173 atoms): 57 to 542 s each on 8 vCPUs (AMD EPYC).", "rough r²SCAN bands, with their saddles and descents, in our DFT code, 36 runs (173 atoms): 150 to 1,291 s each on 8 vCPUs (AMD EPYC, Intel Xeon).", "r²SCAN saddle search and single point, in our DFT code, 5 runs (173 atoms): 185 to 323 s each on 8 vCPUs (AMD EPYC).", "single points in HSE06, DD-PBE0, HISS, with the search for lower states, in our DFT code, 8 runs (173 atoms): 38 to 93 s each on one H200.", "HSE06 saddle search and single point, in our DFT code, 4 runs (173 atoms): 26 to 34 s each on one H200.", "r²SCAN relaxation and single point, in our DFT code, 4 runs (173 atoms): 160 to 204 s each on 8 vCPUs (AMD EPYC).", "HSE06 relaxation and single point, in our DFT code, 4 runs (173 atoms): 21 to 30 s each on one H200.", "the whole cell's rough r²SCAN force constants, by finite differences, in our DFT code, 6 runs (173 atoms): 160 to 195 s each on one H200.", "the whole cell's rough r²SCAN force constants, by finite differences, in our DFT code (173 atoms): 185 s on one H100.", "single points in r²SCAN, HSE06, DD-PBE0, HISS, with the search for lower states, in our DFT code, 2 runs (173 atoms): 46 to 62 s each on one H100."]}